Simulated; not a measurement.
{"formula": "Ba2Ir2Sn2B", "space_group": "C2/m", "property": "orbital make-up of the electronic states", "method": {"name": "r²SCAN, with Löwdin's projections of the states", "program": "our DFT code", "known_error": "In our tests on 61 crystals, our DFT code and VASP agreed within 0.05 eV on a centre and 1 point on a share nine times in ten, but another choice of orbitals often changes a share by 10 to 60% of itself, and typically moves a centre by 0.1 eV, or by 0.3 for an early metal's d and 0.7 for a metal's p."}, "notes": ["Our DFT code projects the states on free atoms' orbitals, made orthogonal by Löwdin's method, and our own script averages over energy, so counts and shares are approximate.", "A shell's centre is the mean energy of the middle 80% of its filled states, over all its element's atoms, and its marks are the means around their 10% and 90% points. Its count includes its share of the bonds, so a formally empty shell has one too.", "Energies are from the Fermi level, and states are counted down to −12 eV, or −17 for Ba 5p, Sn 5s, Sn 5p and B 2p. A shell may have gaps between its marks, so its centre is a mean and needn't be a level. Weight in a distant band can pull a mark far out, and the centre too.", "Densities of states are of both spins, and are converged to about 5%, except beside narrow peaks and in dips. Those at the Fermi level are averaged over about 0.1 eV, so beside a steep edge they take in its tail.", "The rest of the states lies in shells that aren't named, such as most elements' outer s, or in no orbital, as between the atoms. Most metals' empty p shells aren't projected on, so their neighbours' counts and shares take in part of that weight.", "The empty d shell of Ba is projected on for the shares, and not for the counts.", "The d shell of Ba is wide enough to take in part of the neighbours' states, so its weight at the Fermi level can be too high.", "These states are calculated without spin–orbit coupling, which would split Ba 5p, Ir 5d and Sn 5p."], "values": {"filled_shells": {"Ba 5p": {"electrons_per_atom": 6.0, "centre_eV": -13.71, "lower_mark_eV": -13.9, "upper_mark_eV": -13.1}, "Ir 5d": {"electrons_per_atom": 8.1, "centre_eV": -2.94, "lower_mark_eV": -5.0, "upper_mark_eV": -1.4}, "Sn 5s": {"electrons_per_atom": 1.6, "centre_eV": -7.46, "lower_mark_eV": -8.9, "upper_mark_eV": -2.8}, "Sn 5p": {"electrons_per_atom": 3.1, "centre_eV": -2.56, "lower_mark_eV": -5.3, "upper_mark_eV": -0.6}, "B 2p": {"electrons_per_atom": 2.5, "centre_eV": -3.33, "lower_mark_eV": -5.8, "upper_mark_eV": -0.9}}, "states_at_the_fermi_level_per_eV_per_atom": 0.36, "mean_states_per_eV_per_atom_in_ranges_from_the_fermi_level": {"−1.5 to 0 eV": 0.48, "−0.3 to 0 eV": 0.29, "0 to 0.3 eV": 0.41, "0 to 1.5 eV": 0.45}, "shares_at_the_fermi_level_percent": {"Sn 5p": 30, "Ir 5d": 28, "Ba 5d": 27, "B 2p": 5, "Sn 5s": 2, "the rest": 9}, "states_at_the_fermi_level_per_eV_per_atom_of_its_element": {"Ba 5d": 0.34, "Ir 5d": 0.35, "Sn 5s": 0.02, "Sn 5p": 0.38, "B 2p": 0.13}}, "structure": {"cell": {"a": 12.438, "b": 4.611, "c": 8.152, "beta": 128.24}, "sites": [["Ba", "4i", 0.4429, 0, 0.6972], ["Ir", "4i", 0.1803, 0, 0.072], ["Sn", "4i", 0.1907, 0, 0.7573], ["B", "2a", 0, 0, 0]], "relaxed_in": "r²SCAN", "starting_structure": "a guess, made by putting other elements into another crystal's structure, and relaxing or resizing it with learned potentials"}, "ground_state": {"method": "r²SCAN", "program": "our DFT code", "energy_above_hull_meV_per_atom": 0, "magnetic_order": "none"}, "notes_on_the_results": {"notes": ["Within 1.5 eV of the Fermi level the density of states, per eV and atom and averaged over about 0.1 eV, is highest (0.70) at −1.45 eV. Within 1.5 eV of the Fermi level it is lowest (0.26) at −0.25 eV."]}, "run_times": {"this_property": ["Our DFT code, r²SCAN single point with density of states, 2 runs (7 atoms, 9×9×9 k-mesh, 16×16×16 k-mesh for the density of states): 59 to 72 s each on 16 vCPUs (AMD EPYC).", "Of these, the runs added for the analysis of the shells (methods run: r²SCAN) used 19 vCPU-minutes.", "Of these, the runs added for the analysis of the Fermi level (methods run: r²SCAN) used 16 vCPU-minutes.", "A calculation may also rest on runs that weren't added for it."]}}